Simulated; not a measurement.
{"material": "Pnnm Bi₂O₂S(110) on R-3m Ba₃Nb₂O₈(01-12)", "family": "junctions of semiconductors and insulators", "design": {"substrate": "Ba3Nb2O8", "film": "Bi2O2S", "fit": 1}, "method": "One abrupt interface between two stoichiometric slabs in vacuum, at 0 K, with the film strained to the substrate. Indices are on the axes of each space group's standard setting. Each crystal was relaxed beforehand in r²SCAN+rVV10 in VASP. The learned potential PET-MAD ranked its faces and endings, and with D3 chose the arrangement, and but for magnetic metals and some other magnets set the film's thinning and inner displacements and each slab's far face, which DFT holds as they are. r²SCAN+rVV10 in our DFT code (PAW, 480 eV, dipole correction) relaxed up to 6 Å on each side of the interface, and the same atoms of each slab alone, for up to three pairs of endings. The values are those of the pair with the highest work of separation less the cost of its two cuts, which is the potential's less what the bare slabs gain in DFT. Band edges are those of the unstrained bulk crystals in HSE06, plus any spin–orbit shift, lined up by the atoms' potentials in each slab's middle, and followed to the interface along any field there. The spin–orbit shifts of Bi₂O₂S are HSE06's own, on that build. They're how far the whole zone's edges move, against the mean potential, when the coupling is turned on. The spin–orbit shifts of Ba₃Nb₂O₈ are from r²SCAN in VASP.", "check_against_measurements": {"summary": "The valence offsets were compared with published measurements on 103 pairs, whatever face was measured, and the conduction offsets on 40, many of them derived from measured gaps. They were 0.91 and 0.93 eV off (root mean square). Half of the valence offsets were within 0.38 eV, but 19 missed by over 1 eV, and the worst by 3.9 eV. Sorted afterwards, those with a face that is said to be made neutral by a partly filled plane, or with a warning of a field, did no better than predicting no change, and those with a gap of over 6 eV were about 1.2 eV off. The work and the dipole are unchecked. About a fifth of the library was added after this comparison: most of its magnets, ordered alloys and semimetals, every crystal of over 24 atoms, and those with Pr, Nd or a noble gas.", "properties": {"valence offset": {"bar": "missed, with a mean error in a change of 0.92 eV, against a bar of 0.35 and 1.76 for predicting no change", "least_change_taken_as_resolved": "0.95 eV"}, "conduction offset": {"bar": "missed, with a mean error in a change of 0.70 eV, against a bar of 0.35 and 1.42 for predicting no change", "least_change_taken_as_resolved": "0.95 eV"}}}, "known_limit": "Our DFT code often warns that a k-mesh, which is shifted off Γ, lacks the crystal's symmetry. For 107 bulk crystals with that warning, the HSE06 gaps were within 0.1 eV of VASP's. Its effect on the slabs is untested.", "warnings": ["Nothing tests how far the two crystals would react in time, or whether this interface could be grown. Other faces, endings or oxygen contents can give very different values."], "caution": "Some of these results are doubtful; see the notes after them.", "substrate": {"formula": "Ba3Nb2O8", "space_group": "R-3m", "lattice_lengths_A": [6.006, 6.006, 21.349], "face": "(01-12)", "cells_in_the_ending": 1, "outer_planes_before_relaxing": "O, BaO at 0.4 Å, Nb at 1.3 Å, BaO₂ at 2.1 Å", "on_the_relaxed_bare_face": "each element's outermost atom lies at a depth of 0.0 Å for O, 0.6 Å for Ba and 1.4 Å for Nb", "hse06_gap_eV": 6.19, "r2scan_rvv10_gap_without_spin_orbit_coupling_eV": 5.24, "spin_orbit_coupling_included": true, "bare_ionisation_energy_eV": 6.84, "bare_electron_affinity_eV": 0.65}, "film": {"formula": "Bi2O2S", "space_group": "Pnnm", "lattice_lengths_A": [3.871, 11.922, 3.836], "face": "(110)", "cells_in_the_ending": 1, "outer_planes_before_relaxing": "Bi, BiO at 0.5 Å, O at 0.9 Å, S₂ at 1.6 Å", "on_the_relaxed_bare_face": "each element's outermost atom lies at a depth of 0.0 Å for Bi, 0.0 Å for O and 1.2 Å for S", "note": "The lattice lengths are the unstrained crystal's, and the bare levels the strained film's.", "hse06_gap_eV": 1.23, "r2scan_rvv10_gap_without_spin_orbit_coupling_eV": 1.17, "spin_orbit_coupling_included": true, "bare_ionisation_energy_eV": 5.08, "bare_electron_affinity_eV": 3.85}, "fit": "2 cells of Bi₂O₂S(110) on 2 of Ba₃Nb₂O₈(01-12), with [001] along [01-1-1], in 95.1 Å² and 224 atoms; the film is strained by +3.2% and −4.2% in the plane and +0.7% along its normal", "values": {"valence_offset_eV": 2.24, "conduction_offset_eV": -2.72, "work_of_separation_J_per_m2": 0.73, "shortest_distance_across_A": 2.4, "interface_dipole_eV": 0.48, "alignment": "straddling (type I), with the lower conduction edge in Bi₂O₂S and the higher valence edge in Bi₂O₂S"}, "standard_errors": {}, "definitions": {"valence_offset_eV": "The film's valence edge less the substrate's.", "conduction_offset_eV": "The film's conduction edge less the substrate's.", "work_of_separation_J_per_m2": "The energy to part the interface into two relaxed slabs, with the film still strained.", "shortest_distance_across_A": "The shortest distance between an atom of the substrate and one of the film.", "interface_dipole_eV": "How far joining raises the film's levels against the substrate's, from where a common vacuum level puts them."}, "search": ["the learned potential PET-MAD, with D3's dispersion, relaxed 32 placings, and has a work of separation of 0.75 J/m² for this one", "Ba₃Nb₂O₈ ends, before relaxing and in one cell of its face, in O, BaO at 0.4 Å, Nb at 1.3 Å, BaO₂ at 2.1 Å", "Bi₂O₂S ends, before relaxing and in one cell of its face, in Bi, BiO at 0.5 Å, O at 0.9 Å, S₂ at 1.6 Å"], "other_endings": [], "bonding": "shortest distance across 2.40 Å (Bi–O, the film's atom first); contacts within 1.17 times their covalent radii and 0.7 Å of both atoms' shortest: Bi–O 2.1 per nm² at 2.40–2.41 Å, O–Ba 2.1 per nm² at 2.65–2.74 Å, S–Ba 1.1 per nm² at 3.30 Å", "structure": {"cell_A": [[0.0, 7.916, 0.0], [-12.012, 0.0, 0.0], [0.0, 0.0, 56.0]], "symbols": "O Ba O Nb O O Ba O O Nb O Ba O O Ba O Nb O O Ba O O Nb O Ba O O Ba O Nb O O Ba O O Nb O Ba O O Ba O Nb O O Ba O O Nb O Ba O O Ba O Nb O O Ba O O Nb O Ba O O Ba O Nb O O Ba O O Nb O Ba O O Ba O Nb O O Ba O O Nb O Ba O O Ba O Nb O O Ba O O Nb O Ba O Bi O Bi O S S O Bi O Bi Bi O Bi O S S O Bi O Bi Bi O Bi O S S O Bi O Bi Bi O Bi O S S O Bi O Bi Bi O Bi O S S O Bi O Bi Bi O Bi O S S O Bi O Bi Bi O Bi O S S O Bi O Bi Bi O Bi O S S O Bi O Bi Bi O Bi O S S O Bi O Bi Bi O Bi O S S O Bi O Bi Bi O Bi O S S O Bi O Bi Bi O Bi O S S O Bi O Bi", "substrate_atoms": 104, "positions_from_the_learned_potential_A": [[-6.55, 5.89, 7.37], [-2.87, 4.95, 7.94], [-0.54, 0.85, 8.33], [-6.05, 7.05, 8.7], [-4.35, 3.4, 9.53], [-1.54, 3.59, 9.66], [-2.75, 1.13, 9.81], [-1.22, 6.67, 10.11], [-4.22, 6.82, 9.17], [-5.92, 3.26, 10.52], [-6.07, 1.65, 11.41], [-2.98, 5.16, 11.56], [-5.77, 4.55, 11.83], [-3.07, 7.82, 12.17], [-6.01, 7.21, 12.52], [-2.96, 2.88, 12.72], [-3.0, 1.22, 13.49], [-1.5, 5.68, 14.2], [-4.51, 5.68, 14.2], [-6.01, 3.36, 14.37], [-4.51, 1.04, 14.54], [-1.5, 1.04, 14.54], [-3.0, 5.5, 15.26], [-3.0, 3.85, 16.06], [-0.0, 7.45, 16.24], [-3.0, 6.83, 16.55], [-6.01, 2.17, 16.87], [-3.0, 1.55, 17.18], [-0.0, 5.15, 17.36], [-6.01, 3.49, 18.16], [-4.5, 0.05, 18.88], [-1.51, 0.05, 18.88], [-3.0, 5.64, 19.05], [-1.51, 3.31, 19.22], [-4.5, 3.31, 19.22], [-6.01, 7.78, 19.93], [-6.05, 6.12, 20.7], [-3.03, 1.75, 20.79], [-5.91, 1.16, 21.27], [-3.25, 4.45, 21.63], [-6.01, 3.87, 21.96], [-2.86, 7.35, 22.04], [-3.07, 5.75, 22.94], [-1.85, 2.2, 23.08], [-4.78, 2.42, 24.12], [-6.19, 0.02, 23.68], [-4.65, 5.68, 23.93], [-1.47, 5.41, 23.83], [-2.98, 2.08, 24.52], [-2.75, 0.33, 25.06], [-11.79, 4.25, 25.8], [-2.24, 3.17, 25.82], [-0.55, 5.89, 7.37], [-8.88, 4.95, 7.94], [-6.55, 0.85, 8.33], [-0.05, 7.05, 8.7], [-10.35, 3.4, 9.53], [-7.54, 3.59, 9.66], [-8.75, 1.13, 9.81], [-7.22, 6.67, 10.11], [-10.22, 6.82, 9.17], [-11.93, 3.26, 10.52], [-0.06, 1.65, 11.41], [-8.99, 5.16, 11.56], [-11.78, 4.55, 11.83], [-9.08, 7.82, 12.17], [-0.0, 7.21, 12.52], [-8.97, 2.88, 12.72], [-9.01, 1.22, 13.49], [-7.5, 5.68, 14.2], [-10.52, 5.68, 14.2], [-12.01, 3.36, 14.37], [-10.52, 1.04, 14.54], [-7.5, 1.04, 14.54], [-9.01, 5.5, 15.26], [-9.01, 3.85, 16.06], [-6.01, 7.45, 16.24], [-9.01, 6.83, 16.55], [-12.01, 2.17, 16.87], [-9.01, 1.55, 17.18], [-6.01, 5.15, 17.36], [-12.01, 3.49, 18.16], [-10.5, 0.05, 18.88], [-7.51, 0.05, 18.88], [-9.01, 5.64, 19.05], [-7.51, 3.31, 19.22], [-10.5, 3.31, 19.22], [-12.01, 7.78, 19.93], [-0.02, 6.15, 20.78], [-9.02, 1.81, 20.86], [-11.91, 1.2, 21.22], [-9.21, 4.51, 21.63], [-0.03, 3.85, 21.97], [-8.96, 7.46, 22.16], [-9.08, 5.8, 22.95], [-7.81, 2.24, 23.25], [-10.83, 2.16, 24.03], [-0.3, 7.83, 23.52], [-10.64, 5.71, 23.96], [-7.46, 5.56, 23.83], [-9.05, 2.05, 24.6], [-8.55, 0.5, 25.48], [-6.11, 4.35, 25.75], [-8.85, 3.51, 25.74], [-6.25, 5.19, 48.63], [-4.91, 6.88, 48.59], [-0.1, 7.08, 48.35], [-10.92, 4.91, 48.15], [-1.97, 4.78, 47.39], [-7.95, 6.75, 47.4], [-5.29, 4.9, 46.73], [-4.03, 6.98, 46.64], [-11.32, 6.89, 46.36], [-10.19, 4.96, 46.08], [-6.95, 5.03, 45.11], [-5.7, 6.89, 44.81], [-1.0, 6.92, 44.63], [-11.77, 4.91, 44.44], [-2.94, 4.9, 43.71], [-8.95, 6.86, 43.71], [-6.15, 4.91, 43.01], [-4.95, 6.9, 42.75], [-0.29, 6.88, 42.54], [-11.16, 4.92, 42.07], [-7.87, 4.92, 41.61], [-6.74, 6.88, 41.15], [-2.07, 6.89, 40.94], [-0.88, 4.9, 40.68], [-4.09, 4.9, 40.0], [-10.09, 6.86, 40.0], [-7.29, 4.91, 39.31], [-6.09, 6.9, 39.04], [-1.43, 6.88, 38.83], [-0.3, 4.92, 38.36], [-9.01, 4.92, 37.91], [-7.89, 6.88, 37.45], [-3.21, 6.89, 37.24], [-2.02, 4.9, 36.98], [-5.24, 4.9, 36.29], [-11.24, 6.86, 36.3], [-8.44, 4.91, 35.6], [-7.24, 6.9, 35.34], [-2.58, 6.88, 35.13], [-1.44, 4.92, 34.66], [-10.16, 4.92, 34.2], [-9.03, 6.88, 33.74], [-4.36, 6.89, 33.53], [-3.17, 4.9, 33.27], [-6.33, 4.89, 32.62], [-0.4, 6.91, 32.59], [-9.53, 4.94, 31.85], [-8.31, 6.91, 31.64], [-3.58, 6.88, 31.47], [-2.35, 4.85, 31.18], [-11.11, 4.94, 30.16], [-9.98, 6.92, 29.85], [-5.27, 6.81, 29.66], [-4.01, 4.82, 29.62], [-7.24, 4.94, 28.8], [-1.29, 6.89, 28.75], [-10.48, 4.71, 28.05], [-9.15, 7.28, 27.79], [-4.48, 6.84, 27.64], [-2.96, 4.55, 27.64], [-6.25, 1.23, 48.63], [-4.91, 2.92, 48.59], [-0.1, 3.13, 48.35], [-10.92, 0.95, 48.15], [-1.97, 0.82, 47.39], [-7.95, 2.79, 47.4], [-5.29, 0.94, 46.73], [-4.03, 3.03, 46.64], [-11.32, 2.93, 46.36], [-10.19, 1.0, 46.08], [-6.95, 1.08, 45.11], [-5.7, 2.93, 44.81], [-1.0, 2.96, 44.63], [-11.77, 0.95, 44.44], [-2.94, 0.94, 43.71], [-8.95, 2.91, 43.71], [-6.15, 0.95, 43.01], [-4.95, 2.94, 42.75], [-0.29, 2.92, 42.54], [-11.16, 0.96, 42.07], [-7.87, 0.96, 41.61], [-6.74, 2.93, 41.15], [-2.07, 2.93, 40.94], [-0.88, 0.94, 40.68], [-4.09, 0.94, 40.0], [-10.09, 2.91, 40.0], [-7.29, 0.95, 39.31], [-6.09, 2.94, 39.04], [-1.43, 2.92, 38.83], [-0.3, 0.96, 38.36], [-9.01, 0.96, 37.91], [-7.89, 2.93, 37.45], [-3.21, 2.93, 37.24], [-2.02, 0.94, 36.98], [-5.24, 0.94, 36.29], [-11.24, 2.91, 36.3], [-8.44, 0.95, 35.6], [-7.24, 2.94, 35.34], [-2.58, 2.92, 35.13], [-1.44, 0.96, 34.66], [-10.16, 0.96, 34.2], [-9.03, 2.93, 33.74], [-4.36, 2.93, 33.53], [-3.17, 0.94, 33.27], [-6.36, 0.93, 32.66], [-0.43, 2.94, 32.61], [-9.54, 0.93, 31.85], [-8.31, 2.97, 31.69], [-3.6, 2.9, 31.46], [-2.4, 0.89, 31.17], [-11.12, 0.95, 30.23], [-10.03, 2.95, 30.11], [-5.23, 2.92, 29.68], [-4.05, 0.92, 29.56], [-7.32, 0.76, 28.97], [-1.34, 3.01, 28.93], [-10.4, 1.08, 28.1], [-9.06, 3.06, 28.08], [-4.56, 3.06, 27.63], [-3.03, 0.53, 27.61]], "relaxed_positions_A": [[-6.55, 5.89, 7.37], [-2.87, 4.95, 7.94], [-0.54, 0.85, 8.33], [-6.05, 7.05, 8.7], [-4.35, 3.4, 9.53], [-1.54, 3.59, 9.66], [-2.75, 1.13, 9.81], [-1.22, 6.67, 10.11], [-4.22, 6.82, 9.17], [-5.92, 3.26, 10.52], [-6.07, 1.65, 11.41], [-2.98, 5.16, 11.56], [-5.77, 4.55, 11.83], [-3.07, 7.82, 12.17], [-6.01, 7.21, 12.52], [-2.96, 2.88, 12.72], [-3.0, 1.22, 13.49], [-1.5, 5.68, 14.2], [-4.51, 5.68, 14.2], [-6.01, 3.36, 14.37], [-4.51, 1.04, 14.54], [-1.5, 1.04, 14.54], [-3.0, 5.5, 15.26], [-3.0, 3.85, 16.06], [0.0, 7.45, 16.24], [-3.0, 6.83, 16.55], [-6.01, 2.17, 16.87], [-3.0, 1.55, 17.18], [0.0, 5.15, 17.36], [-6.01, 3.49, 18.16], [-4.5, 0.05, 18.88], [-1.51, 0.05, 18.88], [-3.0, 5.64, 19.05], [-1.51, 3.31, 19.22], [-4.5, 3.31, 19.22], [-6.01, 7.78, 19.93], [-6.05, 6.11, 20.68], [-3.03, 1.75, 20.79], [-5.91, 1.16, 21.27], [-3.23, 4.45, 21.64], [-6.0, 3.87, 21.97], [-2.86, 7.34, 22.03], [-3.07, 5.75, 22.95], [-1.85, 2.21, 23.08], [-4.78, 2.41, 24.11], [-6.2, 0.02, 23.69], [-4.65, 5.66, 23.94], [-1.47, 5.41, 23.83], [-2.98, 2.08, 24.52], [-2.73, 0.32, 25.05], [-11.79, 4.24, 25.8], [-2.25, 3.18, 25.81], [-0.55, 5.89, 7.37], [-8.88, 4.95, 7.94], [-6.55, 0.85, 8.33], [-0.05, 7.05, 8.7], [-10.35, 3.4, 9.53], [-7.54, 3.59, 9.66], [-8.75, 1.13, 9.81], [-7.22, 6.67, 10.11], [-10.22, 6.82, 9.17], [-11.93, 3.26, 10.52], [-0.06, 1.65, 11.41], [-8.99, 5.16, 11.56], [-11.78, 4.55, 11.83], [-9.08, 7.82, 12.17], [-0.0, 7.21, 12.52], [-8.97, 2.88, 12.72], [-9.01, 1.22, 13.49], [-7.5, 5.68, 14.2], [-10.52, 5.68, 14.2], [-12.01, 3.36, 14.37], [-10.52, 1.04, 14.54], [-7.5, 1.04, 14.54], [-9.01, 5.5, 15.26], [-9.01, 3.85, 16.06], [-6.01, 7.45, 16.24], [-9.01, 6.83, 16.55], [-12.01, 2.17, 16.87], [-9.01, 1.55, 17.18], [-6.01, 5.15, 17.36], [-12.01, 3.49, 18.16], [-10.5, 0.05, 18.88], [-7.51, 0.05, 18.88], [-9.01, 5.64, 19.05], [-7.51, 3.31, 19.22], [-10.5, 3.31, 19.22], [-12.01, 7.78, 19.93], [-0.02, 6.15, 20.77], [-9.03, 1.8, 20.86], [-11.91, 1.2, 21.21], [-9.2, 4.49, 21.63], [-0.03, 3.85, 21.97], [-8.95, 7.44, 22.13], [-9.07, 5.79, 22.95], [-7.82, 2.25, 23.24], [-10.83, 2.17, 24.03], [-0.3, 7.84, 23.53], [-10.64, 5.69, 23.95], [-7.46, 5.54, 23.83], [-9.05, 2.04, 24.59], [-8.56, 0.48, 25.42], [-6.11, 4.33, 25.76], [-8.84, 3.49, 25.73], [-6.22, 5.19, 48.63], [-4.88, 6.88, 48.59], [-0.07, 7.09, 48.35], [-10.89, 4.91, 48.15], [-1.94, 4.78, 47.39], [-7.92, 6.75, 47.4], [-5.26, 4.9, 46.73], [-4.0, 6.99, 46.64], [-11.3, 6.89, 46.36], [-10.16, 4.96, 46.08], [-6.92, 5.04, 45.11], [-5.67, 6.89, 44.81], [-0.97, 6.92, 44.63], [-11.75, 4.91, 44.44], [-2.92, 4.9, 43.7], [-8.92, 6.87, 43.71], [-6.12, 4.91, 43.01], [-4.92, 6.9, 42.75], [-0.26, 6.88, 42.54], [-11.13, 4.92, 42.07], [-7.84, 4.92, 41.61], [-6.71, 6.89, 41.15], [-2.04, 6.89, 40.94], [-0.85, 4.9, 40.68], [-4.06, 4.9, 40.0], [-10.06, 6.87, 40.0], [-7.26, 4.91, 39.31], [-6.06, 6.9, 39.04], [-1.4, 6.88, 38.83], [-0.27, 4.92, 38.36], [-8.98, 4.92, 37.91], [-7.86, 6.89, 37.45], [-3.18, 6.89, 37.24], [-1.99, 4.9, 36.98], [-5.21, 4.9, 36.29], [-11.21, 6.87, 36.29], [-8.41, 4.91, 35.6], [-7.21, 6.9, 35.33], [-2.55, 6.88, 35.13], [-1.41, 4.92, 34.66], [-10.13, 4.92, 34.2], [-9.0, 6.89, 33.74], [-4.33, 6.89, 33.53], [-3.14, 4.9, 33.27], [-6.31, 4.89, 32.6], [-0.37, 6.92, 32.58], [-9.5, 4.94, 31.83], [-8.3, 6.91, 31.64], [-3.55, 6.89, 31.47], [-2.33, 4.85, 31.18], [-11.09, 4.94, 30.15], [-9.97, 6.92, 29.83], [-5.26, 6.83, 29.67], [-4.0, 4.83, 29.62], [-7.24, 4.96, 28.78], [-1.27, 6.91, 28.7], [-10.46, 4.72, 28.04], [-9.15, 7.24, 27.77], [-4.48, 6.84, 27.66], [-2.98, 4.57, 27.63], [-6.22, 1.23, 48.63], [-4.88, 2.92, 48.59], [-0.07, 3.13, 48.35], [-10.89, 0.95, 48.15], [-1.94, 0.83, 47.39], [-7.92, 2.8, 47.4], [-5.26, 0.94, 46.73], [-4.0, 3.03, 46.64], [-11.3, 2.93, 46.36], [-10.16, 1.01, 46.08], [-6.92, 1.08, 45.11], [-5.67, 2.93, 44.81], [-0.97, 2.97, 44.63], [-11.75, 0.95, 44.44], [-2.92, 0.94, 43.7], [-8.92, 2.91, 43.71], [-6.12, 0.95, 43.01], [-4.92, 2.95, 42.75], [-0.26, 2.93, 42.54], [-11.13, 0.96, 42.07], [-7.84, 0.97, 41.61], [-6.71, 2.93, 41.15], [-2.04, 2.93, 40.94], [-0.85, 0.95, 40.68], [-4.06, 0.94, 40.0], [-10.06, 2.91, 40.0], [-7.26, 0.95, 39.31], [-6.06, 2.95, 39.04], [-1.4, 2.93, 38.83], [-0.27, 0.96, 38.36], [-8.98, 0.97, 37.91], [-7.86, 2.93, 37.45], [-3.18, 2.93, 37.24], [-1.99, 0.95, 36.98], [-5.21, 0.94, 36.29], [-11.21, 2.91, 36.29], [-8.41, 0.95, 35.6], [-7.21, 2.95, 35.33], [-2.55, 2.93, 35.13], [-1.41, 0.96, 34.66], [-10.13, 0.97, 34.2], [-9.0, 2.93, 33.74], [-4.33, 2.93, 33.53], [-3.14, 0.95, 33.27], [-6.32, 0.94, 32.63], [-0.4, 2.95, 32.6], [-9.52, 0.93, 31.83], [-8.29, 2.97, 31.69], [-3.58, 2.91, 31.46], [-2.38, 0.89, 31.17], [-11.1, 0.94, 30.21], [-10.03, 2.95, 30.1], [-5.21, 2.92, 29.69], [-4.04, 0.93, 29.57], [-7.27, 0.76, 28.86], [-1.33, 3.03, 28.9], [-10.39, 1.07, 28.08], [-9.06, 3.05, 28.07], [-4.57, 3.07, 27.63], [-3.04, 0.55, 27.6]], "largest_force_eV_per_A": 0.021}, "notes_on_the_results": {"warnings": ["The slab of Bi₂O₂S carries a field, by which its levels are put 0.15 eV lower at the interface than in its middle. The values are less sure for that.", "The comparison with measurements had no search of the whole zone, and took every spin–orbit shift from r²SCAN, so it doesn't test how the edges of Bi₂O₂S are found here."]}, "run_times": ["structure search with the learned potential PET-MAD and D3 (224 atoms): 676 s on 16 vCPUs (Intel Xeon).", "r²SCAN+rVV10 potentials and edges of a bulk crystal in our DFT code, 2 runs (10 to 13 atoms): 5 to 6 s each on 16 vCPUs (AMD EPYC).", "HSE06 band edges of a bulk crystal in our DFT code, 2 runs (10 to 13 atoms): 11 to 12 s each on 16 vCPUs (AMD EPYC).", "r²SCAN+rVV10 relaxation of a slab in our DFT code, 3 runs (104 to 224 atoms): 78 to 1,250 s each on 16 vCPUs (AMD EPYC, Intel Xeon).", "r²SCAN+rVV10 single point of a slab in our DFT code, 3 runs (104 to 224 atoms): 58 to 614 s each on 16 vCPUs (AMD EPYC, Intel Xeon).", "HSE06 band edges of Ba₃Nb₂O₈, at listed points and over the zone, in our DFT code (13 atoms): 20 s on 16 vCPUs (AMD EPYC).", "HSE06 band edges of Bi₂O₂S, at listed points and over the zone, in our DFT code (10 atoms): 16 s on 16 vCPUs (AMD EPYC).", "HSE06 band edges of Bi₂O₂S over the zone, without and with spin–orbit coupling, each started from r²SCAN, in our DFT code (10 atoms): 203 s on 16 vCPUs (Intel Xeon)."]}